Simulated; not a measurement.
{"series": "Pairs of an interstitial H with a defect on a site of In in zinc-blende InP, at the charge 0", "what_changes": "the partner", "about": "These values are gathered from the members' own records, and the series may have further members that aren't given here. A pair of members is compared in the methods that have both. The methods disagree on it if two put it in opposite orders, each by more than any stated margin, and it's otherwise too close to tell if one is within that margin. Signs are counted likewise. A percentage is null where the mean size is within the margin. Agreement between methods doesn't show that they're right.", "quantities": [{"quantity": "the relaxation volume, in Å³", "methods_and_checks": ["Plane-wave PAW DFT, from supercells' stresses, with each method on its own lattice. Against measurements, and as a share of their mean size, HSE06 missed the volumes of 12 dopants in Si, Ge, GaAs and diamond by 20% on average, the pressure shifts of 16 levels in Si, Ge, GaAs and InP by 19%, and the traceless dipoles of 6 defects in Si and diamond by 26%, with every clear sign right. Most of those levels' shifts are largely the band's own. No other host was checked, and so no oxide or nitride."], "members": [{"member": "Be on a site of In", "HSE06": -10.4, "DD-r²SCAN": -10.1, "r²SCAN": -10.5}, {"member": "Cd on a site of In", "HSE06": 11.5, "DD-r²SCAN": 10.9, "r²SCAN": 10.8}, {"member": "Mg on a site of In", "HSE06": 8.8, "DD-r²SCAN": 8.5, "r²SCAN": 8.4}, {"member": "Si on a site of In", "HSE06": -13.5, "DD-r²SCAN": -13.1, "r²SCAN": -13.3}, {"member": "Sn on a site of In", "HSE06": 9.0, "DD-r²SCAN": 9.1, "r²SCAN": 9.3}], "agreement": {"margin": 0.7, "all methods": {"on_each_member's_sign": {"agree": 5, "disagree": 0}, "on_each_pair's_order": {"agree": 9, "disagree": 0, "too_close_to_tell": 1}}, "DD-r²SCAN against HSE06": {"on_each_member's_sign": {"agree": 5, "disagree": 0}, "on_each_pair's_order": {"agree": 9, "disagree": 0, "too_close_to_tell": 1}, "mean_difference": -0.02, "mean_absolute_difference_as_percent_of_the_mean_size": 3.2, "mean_absolute_difference_in_changes_between_members_as_percent_of_their_mean_size": 3.7}, "r²SCAN against HSE06": {"on_each_member's_sign": {"agree": 5, "disagree": 0}, "on_each_pair's_order": {"agree": 9, "disagree": 0, "too_close_to_tell": 1}, "mean_difference": -0.14, "mean_absolute_difference_as_percent_of_the_mean_size": 3.2, "mean_absolute_difference_in_changes_between_members_as_percent_of_their_mean_size": 3.7}}}]}